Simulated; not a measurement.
{"reaction": "Zr(NH2)2F2 + NH3 → Zr(NH2)3F + HF", "what": "Protolysis in the gas: the NH2 of NH3 takes the place of F on Zr, and that leaves with its H.", "about": "One reaction of two uncharged molecules in the gas. The first is a precursor for atomic layer or chemical vapour deposition, a fragment of one or the product of its earlier exchanges, and the other a co-reactant, etchant, by-product or radical that it may meet. Such reactions run where doses overlap, and are only analogues of those on a surface. The reaction was listed by rule, so the same pair may react faster in another way, and its molecules may never have been made. Each is taken as a monomer, though some, such as BH3 and many of Al's, dimerise. Formulas show which atoms are joined, and no multiple bonds.", "method": {"program": "PySCF 2.15.1, in Gaussian basis sets with density fitting. Elements beyond Kr have scalar-relativistic core potentials, and lighter ones no relativity.", "search": "The learned potential OrbMol-v2 searched each molecule's shapes, conformers and spins. It sought the path from random guesses with the bonds half made, and by drawing the free molecules together, and followed each saddle down on both sides. Isomers of one complex are taken to interconvert freely.", "structures": "The lowest few forms of each molecule and the lowest path's saddles were relaxed in ωB97X-D3(BJ), in def2-TZVP with def2-SVP on C and H. So were that path's intermediates, and the reactants' complex and the deepest one where the potential binds them by over 34 kJ/mol, in one whole spin. That functional also gave the harmonic vibrations (by finite differences), the dipoles, the Mayer bond orders and the Hirshfeld charges, whose free atoms are spherical, spin-restricted Hartree–Fock ones.", "energies": "Single points on those structures in def2-TZVPD, with no counterpoise correction. ωB97M-V is the main method, and each molecule has the spin that is lowest in it. Open shells are unrestricted, and so is a singlet saddle, pair's complex or molecule with a partly filled d shell, where ωB97X-D3(BJ) finds that lower. Those states were tested for stability only in that functional, from which the others start. The d⁰ molecules of Cr, Ru and Os were tested too, unless a doubt says otherwise, but are taken as open shells only where all four functionals prefer that by 8 kJ/mol or more, since exact exchange favours it. Other singlet molecules are restricted and untested. r²SCAN has no exact exchange, and usually puts barriers too low. Spin–orbit coupling is left out, but for the levels of free O, OH and halogen atoms, which are from separate first-order PBE0 runs in our DFT code.", "CCSD(T)": "On restricted Hartree–Fock orbitals with a frozen core, in def2-TZVPP, plus MP2's change on going to def2-QZVPP. It isn't extrapolated to a complete basis. Transition metals' outer s and p shells, and the d shells of Ga to Br and In to I, are correlated in these valence bases with no counterpoise correction, which overbinds their saddles and complexes (by up to 26 kJ/mol, or 39%, in a few tests in MP2).", "thermal_terms": "Ideal gases at 1 bar, of rigid rotors with unscaled harmonic vibrations, each in one conformer. The entropy of modes under about 100 cm⁻¹ is damped by Grimme's formula. All the methods share these terms.", "rates": "Transition-state theory from the free reactants over each saddle, with Eckart's tunnelling. That is in series with their meeting, as hard spheres 5 Å across, and with the products' parting, by detailed balance with such a meeting (or for a single product, with its falling apart at kT/h). They're forward rates, in the limit of high pressure, with any complex in a steady state. An error of 10 kJ/mol changes one eightfold at 300 °C. The shared entropies' error can be tenfold too, and isn't in the spread."}, "known_errors": ["Against measurements on small molecules, ωB97M-V missed three of our five marks. Its reaction enthalpies are off by 7 kJ/mol on average (8%) in 27 cases with no transition metal, which passed, and by 20 (24%) in 14 with one, which missed. Its 16 rates of abstraction are off threefold on average, which passed. Its 12 other rates are off twentyfold, and their changes between like cases by 106%, which missed. The worst are its only two of transition metals: Ti(NMe2)4 with NH3 is ten million times too slow, for no known reason, and Fe(CO)4 with H2, which changes spin, 20,000 times too fast. Its 20 activation energies are off by 7 kJ/mol (42%), which missed. In that order CCSD(T), which lacks that Ti case, is off by 6%, 16%, elevenfold, eightfold and 21%. Four more cases have no calculated rate. Nearly all the rates are of silanes and germanes, and none is of Mo, W, Ru, Rh or Ir, nor of an exchange between centres, a silylation, an addition to an oxo or a transfer of O.", "In 47 random cases with a rate, most of them small, a separate search from other random starts gave one over ten times higher in 1 (2%), by 300,000 times, and over ten times lower in 2.", "DFT refines only the potential's lowest saddle for a stage, unless that fails. "], "molecules": {"Zr(NH2)2F2": {"spin": "singlet", "reacting_bonds": ["Zr–F 1.92 Å, order 0.88"], "charges_e": ["Zr +0.90"], "dipole_D": 2.76, "symmetry_number": 1}, "NH3": {"spin": "singlet", "reacting_bonds": ["H–N 1.01 Å, order 1.00"], "dipole_D": 1.7, "symmetry_number": 3}, "Zr(NH2)3F": {"spin": "singlet", "reacting_bonds": ["Zr–N 2.04 Å, order 1.00"], "charges_e": ["Zr +0.83"], "dipole_D": 2.07, "symmetry_number": 3}, "HF": {"spin": "singlet", "reacting_bonds": ["H–F 0.93 Å, order 0.97"], "dipole_D": 1.9, "symmetry_number": 1}}, "reaction_enthalpy_at_298_K_kJ_mol": {"ωB97M-V": 115.8, "PW6B95-D3(BJ)": 116.8, "PBE0-D3(BJ)": 113.5, "r²SCAN-D4": 121.1, "CCSD(T)": 110.4, "range": "10.7 kJ/mol, 9% of their mean size", "signs": "agree"}, "of_which_zero_point_kJ_mol": -6.0, "reaction_entropy_at_298_K_J_mol_K": -9.7, "ωB97M-V_reaction_free_energy_at_1_bar_kJ_mol": {"100 °C": 119.3, "200 °C": 119.7, "300 °C": 119.9, "400 °C": 119.8}, "paths": [{"whole_spin": "singlet", "tries": 76, "path": "The lowest found. A lower one may exist.", "stages": [{"no_barrier": "On the potential the free products can fall together into the reactants' complex with no barrier. ωB97X-D3(BJ) single points at 20 places on that approach, from +0 to -210 kJ/mol over those molecules in their lowest spins, show none over 4 kJ/mol, though one between two of them wouldn't show, and that functional and basis tend to bind more than ωB97M-V does."}], "lowest_complexes_found": [{"what": "the reactants' complex", "enthalpy_over_the_free_reactants_at_298_K_kJ_mol": {"ωB97M-V": -73.9, "PW6B95-D3(BJ)": -67.6, "PBE0-D3(BJ)": -68.6, "r²SCAN-D4": -71.5, "range": "6.3 kJ/mol, 9% of their mean size", "signs": "agree"}, "entropy_at_298_K_J_mol_K": -139.6, "parting": ["Zr–F 1.95 Å, order 0.84", "H–N 1.02 Å, order 0.97"], "forming": ["Zr–N 2.48 Å, order 0.26", "H–F 2.91 Å, order 0.00"], "charge_on_the_first_reactants_atoms_e": -0.25}]}], "rates": {"no_saddle": "The methods enter only by the reaction's free energy, so their agreement says nothing of the rate's error.", "°C": [100, 200, 300, 400], "log10_rate_constant_cm3_per_molecule_and_s": {"ωB97M-V": [-26.0, -22.4, -20.1, -18.5], "PW6B95-D3(BJ)": [-26.1, -22.6, -20.2, -18.5], "PBE0-D3(BJ)": [-25.6, -22.2, -19.9, -18.3], "r²SCAN-D4": [-26.7, -23.0, -20.6, -18.9], "CCSD(T)": [-25.2, -21.8, -19.6, -18.0], "range": [1.5, 1.2, 1.0, 0.9]}, "ωB97M-V_log10_chance_per_collision": [-16.7, -13.2, -11.0, -9.3], "ωB97M-V_limited_at_300_°C_by": "the products' parting, so this is only a ceiling, and the need to line up can make the real rate far lower"}, "run_times": ["search over shapes, conformers and spins, with the learned potential OrbMol-v2, 4 runs (2 to 11 atoms): 12 to 44 s each on 4 vCPUs (AMD EPYC, Intel Xeon).", "ωB97X-D3(BJ) relaxations and vibrations, and single points in four functionals, in PySCF, 2 runs (9 to 11 atoms): 193 to 677 s each on 8 vCPUs (AMD EPYC).", "ωB97X-D3(BJ) relaxations and vibrations, and single points in four functionals, in PySCF, 2 runs (2 to 4 atoms): 10 to 16 s each on 4 vCPUs (AMD EPYC).", "search for a reaction's path, with the learned potential OrbMol-v2 (13 atoms): 280 s on 16 vCPUs (AMD EPYC).", "ωB97X-D3(BJ) single points along a path, in PySCF (13 atoms): 231 s on 8 vCPUs (AMD EPYC).", "ωB97X-D3(BJ) relaxation of a complex, its vibrations, and single points in four functionals, in PySCF (13 atoms): 753 s on 8 vCPUs (AMD EPYC).", "CCSD(T) in a triple-zeta basis, and MP2 in that and a quadruple-zeta one, in PySCF (9 atoms): 683 s on 8 vCPUs (AMD EPYC).", "CCSD(T) in a triple-zeta basis, and MP2 in that and a quadruple-zeta one, in PySCF, 2 runs (2 to 4 atoms): 4 to 8 s each on 4 vCPUs (AMD EPYC).", "CCSD(T) in a triple-zeta basis, and MP2 in that and a quadruple-zeta one, in PySCF (11 atoms): 999 s on 16 vCPUs (AMD EPYC)."]}